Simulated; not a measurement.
{"subject": "Diffusion of the Sc interstitial along the coincidence interface of Al3Sc(111) with O-terminated α-quartz SiO2(0001)", "series": ["Interstitials diffusing along the coincidence interface of Al3Sc(111) with O-terminated α-quartz SiO2(0001), in which the moving element changes", "Diffusion of the Sc interstitial along interfaces of Al3Sc (L12), in which the liner or cap changes"], "method": "Plane-wave PAW r²SCAN, at a cutoff of 540 eV, with no spin–orbit coupling, zero-point energy, tunnelling or entropy. The periodic cell has 148 sites and one defect, 10.0 Å from its images. Its size is fixed, as are the atoms at its second interface, 15.5 Å away through the Al3Sc and 10.6 Å on the other side. The perfect crystal's cell has 108 sites, and meshes that are about as dense. A learned potential proposed the defect's forms and the hops between them, some of several atoms at once, from 4.5 Å into the Al3Sc, where heights are negative, to 1.0 Å beyond the interface. An optimiser of ours then relaxed on r²SCAN's forces the forms that might be lowest, and the forms and saddles of the lowest routes, aiming at 0.03 eV/Å, on 4 k-points and with a Gaussian smearing of 0.25 eV. Those runs had no spin. For some lesser hop it found only a path that stays under the route's top, and no saddle. Hops in which atoms pass from site to site in a ring round the cell, or that take an antisite about half its width from the rest of the defect, were left out. Each relaxed hop was traced from end to end, in steps that move no atom by more than about 1 Å, so a short one may have no points but its ends and its top. No frequencies were calculated. Each energy is a single point on 27 k-points, with a search for lower electronic states, extrapolated from a smearing of 0.15 eV. There the program solves a few k-points and interpolates to the rest, and the search's trials take a coarser mesh. The other methods are such single points on r²SCAN's deciding structures, on 27 k-points, scaled to their own volume of Al3Sc: PBEsol (510 eV, lengths × 0.9961) and RPBE (510 eV, lengths × 1.0128). Lengths, charges and moments are r²SCAN's. A route is a chain of hops that carries the defect on without end, at least partly along the named direction, and its migration barrier is its highest point over that defect's lowest form. Forms with Sc on the other element's site, beside an extra atom of that, were sought too, and a barrier counts from one if it's lowest. Hops to them weren't sought systematically, though any that turned up count, and that atom wasn't followed away. The clean interface has the crystal's composition, and a strongly bound defect may mean that a real one doesn't. Each migration barrier counts from the lowest state in its own cell, so where the interface binds the mover it can have a higher one than the crystal and still carry more.", "known_errors": "In random cases without a gap, a second search, twice as hard and on another potential, changed the easiest direction's value by 0.03 eV on average (2% of the mean value), and by over 0.1 eV in 4 of 32, and the other direction's by 0.02 eV on average (1% of the mean value), and by over 0.1 eV in 3 of 32. In tests, mostly of metals' grain boundaries, a new search in a cell of about twice the area changed the easiest direction's value by 0.15 eV on average (8% of the mean value), and by over 0.1 eV in 7 of 12, and the other direction's by 0.13 eV on average (6% of the mean value), and by over 0.1 eV in 3 of 11. One ordered boundary or interface at 0 K isn't a real one, which is more disordered and has many routes.", "lab_check": "This sort missed its lab check, of activation energies along wires' interfaces. Differences between liners or caps were off by 0.39 eV, or 128% of their measured size. Real liners and caps are often amorphous, and ours are crystals.", "clean_interface": {"method": "r²SCAN", "surface_cells_of_wire_and_partner": [3, 4], "angle_between_their_shortest_lattice_vectors_deg": 30.0, "wire_strain_percent": 0, "partner_principal_strains_percent": [1.7, 1.7], "wire_thickness_A": 15.5, "partner_thickness_A": 10.6, "wire_atoms_in_a_full_layer": 12, "wire_atoms_added_at_the_interface": 8, "wires_outer_layers": [{"atoms": 8, "spacing_from_the_partners_first_layer_A": 1.27}], "pairs_across_the_interface": {"Al-O": {"shortest_A": 1.75, "within_2.24_A": {"pairs_per_nm2": 10.4, "mean_A": 1.86}}, "Al-Si": {"shortest_A": 2.98}, "Sc-O": {"shortest_A": 2.05, "within_2.83_A": {"pairs_per_nm2": 6.9, "mean_A": 2.21}}, "Sc-Si": {"shortest_A": 3.06, "within_3.37_A": {"pairs_per_nm2": 2.3, "mean_A": 3.07}}}, "work_of_parting_one_layer_within_the_wire_J_m2": 2.08, "partner": "Every layer of it has distorted, by 0.23 to 0.9 Å.", "found_by": "learned potentials' searches over translations and the number of the wire's formula units, with the lowest forms relaxed in r²SCAN. The orientation and termination were chosen, and the interface was kept sharp."}, "doubts": ["Some of these results are doubtful; see the notes after them."], "in_the_perfect_crystal": [{"defect": "the Sc interstitial", "searched": {"PET-MAD": {"starts": 156, "forms": 12, "paths": 297}, "r²SCAN": {"forms": 9, "paths": 2, "further_tops_looked_at": 6}}, "forms": [{"form": "A", "antisites": ["Sc on Al"], "atoms_between_sites": ["Al", "Al"], "Sc_atom_farthest_off_a_site": {"neighbours_A": {"Al": [2.83, 2.94, 2.94, 2.95, 2.95, 2.96, 2.96, 2.96, 2.97], "Sc": [3.01, 3.01, 3.02, 3.02]}, "next_atom_beyond_those_A": 4.12, "Voronoi_volume_A3": 17.9, "from_the_nearest_Sc_site_A": 2.89}, "host_atoms_well_off_their_sites": 2, "over_the_lowest_form_eV": {"r²SCAN": 0.0}}, {"form": "B", "antisites": ["Sc on Al"], "atoms_between_sites": ["Al"], "Sc_atom_farthest_off_a_site": {"neighbours_A": {"Al": [2.92, 2.92, 2.92, 2.92, 2.92, 2.92, 2.92, 2.92], "Sc": [3.0, 3.01, 3.01, 3.01]}, "next_atom_beyond_those_A": 3.55, "Voronoi_volume_A3": 18.0, "from_the_nearest_Sc_site_A": 2.89}, "host_atoms_well_off_their_sites": 2, "over_the_lowest_form_eV": {"r²SCAN": 0.13}}, {"form": "C", "atoms_between_sites": ["Sc"], "Sc_atom_farthest_off_a_site": {"neighbours_A": {"Al": [2.58, 2.58, 2.58, 2.58, 2.59, 2.59]}, "next_atom_beyond_those_A": 3.45, "Voronoi_volume_A3": 16.3, "from_the_nearest_Sc_site_A": 3.54}, "host_atoms_well_off_their_sites": 1, "over_the_lowest_form_eV": {"r²SCAN": 0.26}}, {"form": "D", "antisites": ["Sc on Al"], "atoms_between_sites": ["Al", "Al"], "Sc_atom_farthest_off_a_site": {"neighbours_A": {"Al": [2.89, 2.89, 2.89, 2.9, 2.9, 2.9, 2.93, 2.93], "Sc": [2.97, 2.97, 2.98, 2.98]}, "next_atom_beyond_those_A": 3.98, "Voronoi_volume_A3": 17.7, "from_the_nearest_Sc_site_A": 2.89}, "host_atoms_well_off_their_sites": 1, "over_the_lowest_form_eV": {"r²SCAN": 0.41}}, {"form": "E", "antisites": ["Sc on Al"], "atoms_between_sites": ["Al", "Al"], "Sc_atom_farthest_off_a_site": {"neighbours_A": {"Al": [2.87, 2.87, 2.88, 2.88, 2.91, 2.91, 2.91, 2.91], "Sc": [2.97, 2.97, 3.0, 3.09]}, "next_atom_beyond_those_A": 4.05, "Voronoi_volume_A3": 17.7, "from_the_nearest_Sc_site_A": 2.87}, "host_atoms_well_off_their_sites": 1, "over_the_lowest_form_eV": {"r²SCAN": 0.45}}, {"form": "F", "antisites": ["Sc on Al"], "atoms_between_sites": ["Al", "Al"], "Sc_atom_farthest_off_a_site": {"neighbours_A": {"Al": [2.83, 2.83, 2.88, 2.88, 2.91, 2.91, 2.91, 2.91], "Sc": [2.94, 2.94, 3.01, 3.02]}, "next_atom_beyond_those_A": 3.96, "Voronoi_volume_A3": 17.5, "from_the_nearest_Sc_site_A": 2.85}, "host_atoms_well_off_their_sites": 1, "over_the_lowest_form_eV": {"r²SCAN": 0.46}}, {"form": "G", "antisites": ["Sc on Al"], "atoms_between_sites": ["Al", "Al"], "Sc_atom_farthest_off_a_site": {"neighbours_A": {"Al": [2.8, 2.86, 2.87, 2.88, 2.89, 2.91, 2.92, 2.96], "Sc": [2.95, 2.96, 3.0, 3.07]}, "next_atom_beyond_those_A": 4.02, "Voronoi_volume_A3": 17.6, "from_the_nearest_Sc_site_A": 2.86}, "host_atoms_well_off_their_sites": 2, "over_the_lowest_form_eV": {"r²SCAN": 0.47}}, {"form": "H", "antisites": ["Sc on Al"], "atoms_between_sites": ["Al", "Al"], "Sc_atom_farthest_off_a_site": {"neighbours_A": {"Al": [2.87, 2.87, 2.9, 2.9, 2.91, 2.91, 2.91, 2.91], "Sc": [2.97, 2.97, 2.97, 2.98]}, "next_atom_beyond_those_A": 4.04, "Voronoi_volume_A3": 17.6, "from_the_nearest_Sc_site_A": 2.88}, "host_atoms_well_off_their_sites": 2, "over_the_lowest_form_eV": {"r²SCAN": 0.49}}], "main_hops": [{"hop": 1, "between_forms": ["A", "F"], "atoms_that_move_A": [["Al", 1.93], ["Al", 1.92], ["Al", 1.17], ["Al", 1.14]], "Al_at_the_top": {"neighbours_A": {"Al": [2.41, 2.45, 2.49, 2.49, 2.8], "Sc": [2.63, 2.93, 2.93]}, "next_atom_beyond_those_A": 3.27, "Voronoi_volume_A3": 14.9}, "top_over_its_two_ends_eV": {"r²SCAN": [0.66, 0.2]}, "top_over_the_lowest_form_eV": {"r²SCAN": 0.66}}, {"hop": 2, "between_forms": ["A", "C"], "atoms_that_move_A": [["Al", 2.39], ["Sc", 2.14], ["Al", 1.23]], "Al_at_the_top": {"neighbours_A": {"Al": [2.5, 2.5, 2.51, 2.51, 2.57], "Sc": [2.76]}, "next_atom_beyond_those_A": 3.42, "Voronoi_volume_A3": 16.1}, "top_over_its_two_ends_eV": {"r²SCAN": [0.8, 0.54]}, "top_over_the_lowest_form_eV": {"r²SCAN": 0.8}}], "lowest_route_in_any_direction": {"hops_in_a_repeat": 4, "repeat_A": 4.09, "highest_hop": 2, "migration_barrier_eV": {"r²SCAN": 0.8, "PBEsol": 0.82, "RPBE": 0.79}}}], "at_the_interface": [{"defect": "the Sc interstitial", "searched": {"PET-MAD": {"starts": 344, "forms": 116, "paths": 312}, "r²SCAN": {"forms": 25, "paths": 10, "further_tops_looked_at": 20}}, "forms": [{"form": "A", "atoms_between_sites": ["Al", "O", "O", "O", "Sc", "Sc"], "Sc_atom_farthest_off_a_site": {"height_A": -0.69, "neighbours_A": {"O": [2.09, 2.1]}, "next_atom_beyond_those_A": 2.83, "Voronoi_volume_A3": 16.9, "from_the_nearest_Sc_site_A": 1.92}, "host_atoms_well_off_their_sites": 2, "over_the_lowest_form_eV": {"r²SCAN": 0.0}}, {"form": "B", "antisites": ["Sc on Al"], "atoms_between_sites": ["Al", "Al", "Al", "O"], "Sc_atom_farthest_off_a_site": {"height_A": -0.45, "neighbours_A": {"O": [2.13, 2.15]}, "next_atom_beyond_those_A": 2.86, "Voronoi_volume_A3": 18.1, "from_the_nearest_Sc_site_A": 3.44}, "host_atoms_well_off_their_sites": 4, "over_the_lowest_form_eV": {"r²SCAN": 0.07}}, {"form": "C", "atoms_between_sites": ["Al", "O", "O", "O", "Sc", "Sc"], "Sc_atom_farthest_off_a_site": {"height_A": -0.7, "neighbours_A": {"O": [2.09, 2.1]}, "next_atom_beyond_those_A": 2.87, "Voronoi_volume_A3": 17.1, "from_the_nearest_Sc_site_A": 1.85}, "host_atoms_well_off_their_sites": 2, "over_the_lowest_form_eV": {"r²SCAN": 0.12}}, {"form": "D", "antisites": ["Sc on Al"], "atoms_between_sites": ["Al", "O"], "Sc_atom_farthest_off_a_site": {"height_A": -0.3, "neighbours_A": {"O": [1.95, 2.16]}, "next_atom_beyond_those_A": 2.92, "Voronoi_volume_A3": 18.3, "from_the_nearest_Sc_site_A": 3.11}, "host_atoms_well_off_their_sites": 2, "over_the_lowest_form_eV": {"r²SCAN": 0.14}}, {"form": "E", "atoms_between_sites": ["Al", "Al", "Al", "O", "O", "O", "O", "Sc", "Sc", "Si"], "Sc_atom_farthest_off_a_site": {"height_A": -0.56, "neighbours_A": {"O": [2.07, 2.12]}, "next_atom_beyond_those_A": 2.93, "Voronoi_volume_A3": 17.5, "from_the_nearest_Sc_site_A": 3.48}, "host_atoms_well_off_their_sites": 5, "over_the_lowest_form_eV": {"r²SCAN": 0.15}}, {"form": "F", "atoms_between_sites": ["Al", "Sc"], "Sc_atom_farthest_off_a_site": {"height_A": -0.21, "neighbours_A": {"O": [2.17, 2.2, 2.45]}, "next_atom_beyond_those_A": 2.83, "Voronoi_volume_A3": 17.1, "from_the_nearest_Sc_site_A": 3.49}, "host_atoms_well_off_their_sites": 2, "over_the_lowest_form_eV": {"r²SCAN": 0.18}}, {"form": "G", "atoms_between_sites": ["Al", "Sc", "Sc"], "Sc_atom_farthest_off_a_site": {"height_A": -0.18, "neighbours_A": {"O": [2.08, 2.15, 2.38]}, "next_atom_beyond_those_A": 2.79, "Voronoi_volume_A3": 16.3, "from_the_nearest_Sc_site_A": 3.55}, "host_atoms_well_off_their_sites": 3, "over_the_lowest_form_eV": {"r²SCAN": 0.21}}, {"form": "H", "atoms_between_sites": ["Al", "Sc", "Sc"], "Sc_atom_farthest_off_a_site": {"height_A": -1.04, "neighbours_A": {"O": [2.26, 2.28]}, "next_atom_beyond_those_A": 2.68, "Voronoi_volume_A3": 20.6, "from_the_nearest_Sc_site_A": 1.93}, "host_atoms_well_off_their_sites": 2, "over_the_lowest_form_eV": {"r²SCAN": 0.29}}, {"form": "I", "antisites": ["Sc on Al"], "atoms_between_sites": ["Al", "Al", "Al", "Al", "O", "O"], "Sc_atom_farthest_off_a_site": {"height_A": -0.42, "neighbours_A": {"O": [2.13, 2.18]}, "next_atom_beyond_those_A": 2.84, "Voronoi_volume_A3": 18.1, "from_the_nearest_Sc_site_A": 3.4}, "host_atoms_well_off_their_sites": 3, "over_the_lowest_form_eV": {"r²SCAN": 0.35}}, {"form": "J", "atoms_between_sites": ["Al", "Sc"], "Sc_atom_farthest_off_a_site": {"height_A": -0.27, "neighbours_A": {"O": [2.14, 2.14]}, "next_atom_beyond_those_A": 2.52, "Voronoi_volume_A3": 18.1, "from_the_nearest_Sc_site_A": 3.4, "moment_muB": 0.12}, "host_atoms_well_off_their_sites": 2, "over_the_lowest_form_eV": {"r²SCAN": 0.4}}, {"form": "K", "atoms_between_sites": ["Al", "O", "Sc", "Sc"], "Sc_atom_farthest_off_a_site": {"height_A": -1.02, "neighbours_A": {"O": [2.18, 2.19]}, "next_atom_beyond_those_A": 2.71, "Voronoi_volume_A3": 16.4, "from_the_nearest_Sc_site_A": 3.74}, "host_atoms_well_off_their_sites": 2, "over_the_lowest_form_eV": {"r²SCAN": 0.56}}, {"form": "L", "atoms_between_sites": ["Al", "Sc"], "Sc_atom_farthest_off_a_site": {"height_A": -0.69, "neighbours_A": {"O": [2.09, 2.25]}, "next_atom_beyond_those_A": 2.67, "Voronoi_volume_A3": 17.5, "from_the_nearest_Sc_site_A": 2.33}, "host_atoms_well_off_their_sites": 2, "over_the_lowest_form_eV": {"r²SCAN": 0.85}}], "main_hops": [{"hop": 1, "between_forms": ["J", "I"], "atoms_that_move_A": [["Al", 1.52], ["Al", 1.49], ["Al", 0.81]], "Al_at_the_top": {"height_A": -1.05, "neighbours_A": {"Al": [2.57, 2.68, 2.88, 2.92], "Sc": [2.74, 2.87], "O": [3.14]}, "next_atom_beyond_those_A": 3.3, "Voronoi_volume_A3": 20.2}, "top_over_its_two_ends_eV": {"r²SCAN": [0.41, 0.46]}, "top_over_the_lowest_form_eV": {"r²SCAN": 0.81}}, {"hop": 2, "between_forms": ["L", "A"], "atoms_that_move_A": [["Al", 2.94], ["Al", 2.84], ["Sc", 1.27]], "Al_at_the_top": {"height_A": -0.38, "neighbours_A": {"O": [1.81, 1.88]}, "next_atom_beyond_those_A": 2.44, "Voronoi_volume_A3": 15.2}, "top_over_its_two_ends_eV": {"r²SCAN": [0.51, 1.36]}, "top_over_the_lowest_form_eV": {"r²SCAN": 1.36}}, {"hop": 3, "between_forms": ["H", "K"], "atoms_that_move_A": [["Sc", 2.54]], "Sc_at_the_top": {"height_A": -1.1, "neighbours_A": {"O": [2.1, 2.15]}, "next_atom_beyond_those_A": 2.56, "Voronoi_volume_A3": 20.5}, "top": "A saddle that converged only to 0.24 eV/Å.", "top_over_its_two_ends_eV": {"r²SCAN": [1.16, 0.88]}, "top_over_the_lowest_form_eV": {"r²SCAN": 1.44}}, {"hop": 4, "between_forms": ["I", "K"], "atoms_that_move_A": [["Sc", 3.52], ["Al", 3.18], ["Al", 1.75], ["Sc", 1.58]], "Sc_at_the_top": {"height_A": -1.03, "neighbours_A": {"O": [2.21, 2.27]}, "next_atom_beyond_those_A": 2.69, "Voronoi_volume_A3": 17.8}, "top_over_its_two_ends_eV": {"r²SCAN": [1.52, 1.31]}, "top_over_the_lowest_form_eV": {"r²SCAN": 1.87}}], "lowest_route_along_[10-1]": {"highest_hop": 4, "migration_barrier_eV": {"r²SCAN": 1.87, "PBEsol": 2.02, "RPBE": 1.44}}, "lowest_route_along_[-12-1]": {"highest_hop": 4, "migration_barrier_eV": {"r²SCAN": 1.87, "PBEsol": 2.02, "RPBE": 1.44}}}], "result": {"in the perfect crystal": {"migration_barrier_eV": {"r²SCAN": 0.8, "PBEsol": 0.82, "RPBE": 0.79}}, "along [10-1]": {"migration_barrier_eV": {"r²SCAN": 1.87, "PBEsol": 2.02, "RPBE": 1.44}}, "along [-12-1]": {"migration_barrier_eV": {"r²SCAN": 1.87, "PBEsol": 2.02, "RPBE": 1.44}}, "segregation_energy_eV_negative_if_bound": {"r²SCAN": -4.41, "PBEsol": -4.58, "RPBE": -3.75}, "easiest_top_over_the_lowest_state_in_the_perfect_crystal_eV": {"r²SCAN": -2.53, "PBEsol": -2.56, "RPBE": -2.31}, "easiest_direction_less_the_perfect_crystal_eV": {"r²SCAN": 1.08, "PBEsol": 1.21, "RPBE": 0.65}, "with_the_segregation_energy_counted": {"about": "That difference plus the segregation energy is the change in the activation energy of the flux that this defect carries, while it's dilute and in equilibrium with the perfect crystal. A strongly bound one soon fills its sites, and then gains less. Another defect may carry more.", "easiest_direction_less_the_perfect_crystal_eV": {"r²SCAN": -3.33, "PBEsol": -3.37, "RPBE": -3.1}, "agreement": "The methods agree on the sign. In r²SCAN, PBEsol and RPBE that flux has a lower activation energy along the interface. They span 0.27 eV, or 8% of the largest."}, "log10_rates": {"about": "The common logarithm of (kT/h) exp(−E/kT), per second, with that migration barrier as E. The prefactor is assumed, and entropies and correlation are left out, so it may be off by a few powers of ten. It's for a defect that is already there.", "at_100_C": {"perfect crystal": {"r²SCAN": 2.1, "PBEsol": 1.8, "RPBE": 2.2, "spread": 0.4}}, "at_400_C": {"perfect crystal": {"r²SCAN": 7.2, "PBEsol": 7.0, "RPBE": 7.2, "spread": 0.2}}}}, "structures": {"of": "the Sc interstitial, at the interface, relaxed in r²SCAN", "cell_A": [[8.6688, 5.0049, 0.0], [-8.6688, 5.0049, 0.0], [-0.9895, 0.6145, 26.0755]], "interface_at_z_A": 13.04, "symbols": "Al Al Al Al Al Al Al Al Al Si Si Si Si O O O O O O O O Sc Sc Sc Al Al Al Al Al Al Al Al Al Al Al Al Al Al Al Al Al Al Al Al Al Al Al Al Al Al Al Al Al Al Al Al Al Al Al Al Al Al Al Al Al Al Al Al Al O O O O O O O O Si Si Si Si O O O O O O O O Si Si Si Si O O O O O O O O Si Si Si Si O O O O O O O O Si Si Si Si O O O O O O O O Al Al Al Al Al Al Sc Sc Sc Sc Sc Sc Sc Sc Sc Sc Sc Sc Sc Sc Sc Sc Sc Sc", "lowest_form_A": [[-0.45, 3.31, 24.2], [0.95, 0.93, 24.43], [4.86, -1.76, 24.42], [5.02, 3.24, 24.4], [6.53, 0.67, 23.71], [2.22, 3.28, 23.62], [2.31, 8.43, 23.85], [3.84, 5.72, 24.38], [-0.73, 8.46, 24.28], [2.35, 1.06, 21.57], [6.81, -1.49, 21.54], [7.24, 3.11, 21.75], [2.38, 6.01, 21.69], [2.1, 2.58, 21.96], [6.52, -0.01, 22.06], [7.32, 4.43, 22.68], [1.9, 7.37, 22.42], [2.56, 5.07, 23.05], [7.75, 2.05, 22.97], [7.21, -2.46, 22.8], [2.21, 0.18, 22.99], [6.62, 5.9, 24.07], [3.77, 0.8, 24.43], [0.77, 5.94, 24.16], [3.23, 0.96, 0.59], [4.67, -1.5, 0.62], [0.31, 1.03, 0.51], [0.33, 6.01, 0.49], [1.81, 3.56, 0.5], [6.1, 1.03, 0.62], [6.14, 5.99, 0.57], [7.53, 3.53, 0.48], [3.29, 5.99, 0.43], [6.1, -0.72, 2.89], [7.54, -3.2, 2.86], [3.18, -0.72, 2.89], [3.18, 4.31, 2.89], [4.65, 1.79, 2.93], [0.31, 4.31, 2.86], [0.32, 9.32, 2.86], [1.76, 6.8, 2.87], [6.09, 4.31, 2.92], [0.28, 2.61, 5.22], [1.73, 0.1, 5.23], [6.07, -2.4, 5.25], [6.07, 2.6, 5.25], [7.51, 0.1, 5.24], [3.18, 2.6, 5.24], [3.18, 7.6, 5.27], [4.62, 5.11, 5.27], [0.3, 7.62, 5.23], [3.16, 0.88, 7.58], [4.59, -1.61, 7.65], [0.22, 0.89, 7.59], [0.26, 5.91, 7.6], [1.7, 3.41, 7.58], [6.02, 0.88, 7.62], [6.02, 5.91, 7.62], [7.48, 3.4, 7.58], [3.17, 5.92, 7.66], [6.0, -0.78, 10.03], [7.45, -3.29, 9.92], [3.13, -0.81, 9.95], [3.09, 4.19, 10.03], [4.58, 1.72, 9.97], [0.33, 4.26, 9.92], [0.22, 9.24, 9.95], [1.68, 6.68, 10.18], [6.0, 4.21, 9.9], [3.53, 3.31, 13.59], [-0.42, 5.25, 13.62], [0.25, 0.02, 13.39], [4.11, -1.89, 13.56], [0.84, 3.14, 13.49], [5.38, 1.47, 13.42], [6.51, 6.92, 13.5], [1.18, 7.64, 13.78], [0.5, 4.31, 14.57], [4.42, 2.25, 14.47], [5.15, 7.14, 14.38], [0.54, 8.95, 14.57], [3.51, 1.04, 15.06], [8.32, -1.39, 15.74], [7.81, 3.45, 15.21], [4.28, 5.92, 15.07], [1.78, 5.08, 15.14], [5.26, 2.94, 15.64], [5.67, -2.02, 15.65], [1.36, -0.26, 15.72], [2.62, 0.57, 16.32], [6.93, -1.61, 16.54], [6.65, 3.41, 16.33], [3.0, 5.61, 16.05], [2.34, 1.92, 17.18], [6.49, -0.18, 17.14], [6.41, 4.88, 16.94], [2.52, 7.0, 16.75], [3.28, 4.46, 17.16], [7.09, 2.37, 17.48], [7.22, -2.74, 17.66], [3.36, -0.51, 17.27], [2.82, 3.19, 18.09], [6.99, 0.92, 18.18], [7.0, 5.76, 18.17], [2.9, 8.07, 17.9], [4.05, 2.8, 19.07], [-0.23, 5.5, 18.73], [-0.28, 10.07, 18.59], [4.18, 7.48, 18.66], [1.54, 3.6, 18.98], [5.9, 0.95, 19.35], [5.97, 5.74, 19.42], [1.66, 8.3, 18.9], [0.44, 4.46, 19.77], [4.87, 1.89, 20.15], [4.84, 6.77, 19.95], [0.58, 9.23, 19.67], [3.85, 0.93, 20.96], [-0.66, 3.5, 20.43], [-0.38, 8.24, 20.52], [3.7, 5.99, 20.78], [1.13, 5.39, 20.9], [5.76, 2.82, 21.15], [5.48, -2.11, 20.87], [1.32, 0.34, 20.56], [0.0, 6.64, 12.54], [4.36, 4.62, 12.32], [2.65, 7.7, 12.52], [6.18, 2.55, 12.14], [2.2, 2.79, 12.36], [1.59, 0.18, 12.1], [1.79, 8.45, 0.44], [7.57, -1.44, 0.4], [4.64, 3.46, 0.64], [4.64, 6.79, 2.91], [1.76, 1.81, 2.87], [7.55, 1.82, 2.88], [7.51, 5.11, 5.23], [4.63, 0.09, 5.25], [1.74, 5.11, 5.25], [1.7, 8.4, 7.62], [7.48, -1.59, 7.58], [4.58, 3.39, 7.59], [4.57, 6.69, 10.14], [1.66, 1.72, 9.86], [7.5, 1.7, 9.92], [4.44, -0.1, 12.41], [7.63, -1.63, 12.3], [7.12, 5.26, 12.35]], "top_of_the_easiest_route_A": [[-0.45, 3.31, 24.2], [0.95, 0.93, 24.43], [4.86, -1.76, 24.42], [5.02, 3.24, 24.4], [6.53, 0.67, 23.71], [2.22, 3.28, 23.62], [2.31, 8.43, 23.85], [3.84, 5.72, 24.38], [-0.73, 8.46, 24.28], [2.35, 1.06, 21.57], [6.81, -1.49, 21.54], [7.24, 3.11, 21.75], [2.38, 6.01, 21.69], [2.1, 2.58, 21.96], [6.52, -0.01, 22.06], [7.32, 4.43, 22.68], [1.9, 7.37, 22.42], [2.56, 5.07, 23.05], [7.75, 2.05, 22.97], [7.21, -2.46, 22.8], [2.21, 0.18, 22.99], [6.62, 5.9, 24.07], [3.77, 0.8, 24.43], [0.77, 5.94, 24.16], [3.25, 0.97, 0.57], [4.69, -1.49, 0.61], [0.33, 1.03, 0.48], [0.35, 6.01, 0.47], [1.83, 3.56, 0.47], [6.13, 1.03, 0.6], [6.17, 5.99, 0.55], [7.54, 3.54, 0.46], [3.31, 5.99, 0.41], [6.13, -0.72, 2.86], [7.57, -3.19, 2.82], [3.22, -0.71, 2.86], [3.21, 4.32, 2.84], [4.68, 1.79, 2.89], [0.34, 4.31, 2.8], [0.35, 9.32, 2.82], [1.79, 6.81, 2.81], [6.13, 4.31, 2.88], [0.32, 2.62, 5.16], [1.78, 0.12, 5.18], [6.11, -2.39, 5.18], [6.12, 2.61, 5.2], [7.56, 0.11, 5.17], [3.22, 2.6, 5.19], [3.23, 7.61, 5.19], [4.67, 5.11, 5.2], [0.35, 7.63, 5.15], [3.21, 0.91, 7.55], [4.65, -1.59, 7.57], [0.29, 0.92, 7.56], [0.32, 5.92, 7.47], [1.75, 3.4, 7.48], [6.09, 0.89, 7.58], [6.09, 5.93, 7.54], [7.55, 3.42, 7.49], [3.22, 5.92, 7.5], [6.14, -0.81, 10.05], [7.55, -3.23, 9.93], [3.21, -0.84, 9.88], [3.12, 4.25, 9.74], [4.7, 1.64, 9.96], [0.28, 4.21, 9.69], [0.28, 9.3, 9.87], [1.74, 6.65, 9.74], [6.19, 4.26, 9.77], [3.95, 2.79, 13.43], [-0.07, 5.36, 13.53], [0.24, -0.0, 13.44], [4.12, -2.18, 13.39], [1.36, 3.32, 13.63], [5.66, 0.86, 13.69], [5.99, 5.99, 13.67], [0.91, 7.78, 14.61], [0.42, 4.21, 14.6], [4.68, 1.84, 14.54], [4.84, 6.79, 14.43], [0.35, 9.24, 14.89], [3.58, 0.83, 15.14], [7.92, -1.67, 15.25], [7.51, 4.08, 15.43], [3.72, 5.78, 15.06], [1.29, 4.92, 15.76], [5.29, 2.74, 15.7], [5.4, -2.3, 15.65], [1.18, 0.15, 15.91], [2.62, 0.62, 16.44], [6.76, -1.85, 16.38], [6.55, 3.37, 16.49], [2.67, 5.58, 16.27], [2.51, 2.01, 17.21], [6.52, -0.41, 17.07], [6.07, 4.57, 17.44], [2.34, 7.0, 16.96], [3.25, 4.56, 17.39], [7.23, 2.16, 17.3], [7.19, -2.98, 17.46], [3.27, -0.52, 17.36], [2.87, 3.23, 18.22], [7.01, 0.75, 18.08], [6.95, 5.65, 18.26], [2.89, 8.06, 18.02], [4.12, 2.82, 19.15], [-0.22, 5.36, 18.69], [-0.28, 9.99, 18.58], [4.23, 7.46, 18.68], [1.56, 3.48, 19.11], [5.89, 0.9, 19.23], [6.12, 5.88, 19.63], [1.75, 8.31, 19.13], [0.45, 4.41, 19.8], [4.91, 1.81, 20.14], [4.86, 6.82, 20.01], [0.58, 9.25, 19.73], [3.84, 0.88, 20.92], [-0.68, 3.46, 20.44], [-0.38, 8.24, 20.54], [3.71, 6.0, 20.8], [1.13, 5.39, 20.9], [5.8, 2.72, 21.16], [5.4, -2.02, 20.95], [1.24, 0.42, 20.6], [-1.88, 6.32, 12.35], [4.59, 3.69, 11.87], [2.83, 7.36, 12.14], [9.14, 2.1, 13.05], [2.36, 2.22, 12.65], [1.56, -0.19, 12.11], [1.81, 8.45, 0.42], [7.58, -1.44, 0.38], [4.66, 3.46, 0.61], [4.67, 6.79, 2.86], [1.79, 1.82, 2.83], [7.58, 1.82, 2.84], [7.57, 5.12, 5.18], [4.67, 0.1, 5.22], [1.78, 5.12, 5.14], [1.76, 8.43, 7.51], [7.52, -1.58, 7.49], [4.66, 3.39, 7.54], [4.64, 6.66, 9.94], [1.8, 1.74, 9.91], [7.62, 1.75, 9.85], [4.4, -0.38, 12.4], [7.13, -4.85, 12.35], [1.52, 4.81, 12.01]]}, "notes_on_the_results": {"doubts": ["For the Sc interstitial, at the interface: in its lowest form the two sides have sheared by 0.4 Å, which one defect couldn't do to a wide interface, so its energy depends on the cell's coverage.", "For the Sc interstitial, at the interface: the host can rebuild around it into a structure that is 0.11 eV lower in r²SCAN, at the relaxations' settings. That was set aside, so its forms here are only metastable, and a route through rebuilt ones might have a lower top.", "For the Sc interstitial, at the interface: its route along [10-1] passes a form with an atom on another element's site, and such routes weren't sought systematically.", "For the Sc interstitial, at the interface: its route along [-12-1] passes a form with an atom on another element's site, and such routes weren't sought systematically.", "For the Sc interstitial, at the interface: its highest hop along [10-1] moves 4 atoms at once, by 10.0 Å in all, in a cell only 10.0 Å wide, so its barrier may depend on that width.", "For the Sc interstitial, at the interface: its highest hop along [-12-1] moves 4 atoms at once, by 10.0 Å in all, in a cell only 10.0 Å wide, so its barrier may depend on that width.", "For the Sc interstitial, in the perfect crystal: its lowest form has an atom on another element's site, and might come apart.", "For the Sc interstitial, in the perfect crystal: its route in any direction passes a form with an atom on another element's site, and such routes weren't sought systematically."]}, "run_times": ["search for forms and paths on the learned potential PET-MAD (149 atoms): 7,857 s on 16 vCPUs (Intel Xeon).", "r²SCAN relaxations of forms, paths and saddles in the DFT code, 64 runs (109 to 149 atoms): 89 to 9,889 s each on 8 vCPUs (AMD EPYC, Intel Xeon).", "search for forms and paths on the learned potential PET-MAD, 13 runs (109 to 149 atoms): 2 to 3,905 s each on 8 vCPUs (AMD EPYC, Intel Xeon).", "r²SCAN single point, with a search for lower electronic states, in the DFT code, 17 runs (148 to 149 atoms): 408 to 1,764 s each on 16 vCPUs (AMD EPYC, Intel Xeon).", "PBEsol stresses of the perfect crystal, for its lattice, in the DFT code (4 atoms): 5 s on 16 vCPUs (AMD EPYC).", "PBEsol single point, with a search for lower electronic states, in the DFT code, 3 runs (148 to 149 atoms): 150 to 363 s each on 16 vCPUs (AMD EPYC, Intel Xeon).", "RPBE stresses of the perfect crystal, for its lattice, in the DFT code (4 atoms): 5 s on 16 vCPUs (AMD EPYC).", "RPBE single point, with a search for lower electronic states, in the DFT code, 3 runs (148 to 149 atoms): 249 to 423 s each on 16 vCPUs (AMD EPYC, Intel Xeon).", "r²SCAN single point, with a search for lower electronic states, in the DFT code, 11 runs (108 to 109 atoms): 298 to 1,599 s each on 8 vCPUs (AMD EPYC, Intel Xeon).", "PBEsol single point, with a search for lower electronic states, in the DFT code, 3 runs (108 to 109 atoms): 99 to 174 s each on 8 vCPUs (AMD EPYC).", "RPBE single point, with a search for lower electronic states, in the DFT code, 3 runs (108 to 109 atoms): 138 to 170 s each on 8 vCPUs (AMD EPYC)."]}